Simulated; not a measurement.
{"material": "Al2Sc", "structure_type": "C15", "space_group": "Fd-3m (227)", "method": "Plane-wave PAW DFT, on a perfect, fully ordered crystal. r²SCAN, PBEsol and RPBE each relaxed it at 0 K within its space group, and searched its primitive cell for a lower electronic or magnetic state. Each keeps its own lattice. The main method is r²SCAN, whose lattice and moments any further method takes, with no such search. Spin–orbit coupling is left out unless it's named. The values are thermal means at 295 K over the interpolated bands' Fermi surface, of both spins. ρλ is the resistivity times the mean free path if every state has the same path, and at equal specularity and reflection a lower one usually means that walls and grain boundaries cost less. Its mean is that of the mean conductivity. The ballistic conductance is per area of the named plane. Sheets are counted in the double-zone scheme where the space group sticks bands together. A separate HSE06 run did search for a lower state, and the doubts give its result. These values have no lab check of their own.", "conventional_cell_by_method": {"r²SCAN": {"a_A": 7.557}, "PBEsol": {"a_A": 7.526}, "RPBE": {"a_A": 7.648}}, "primitive_cell_in_r²SCAN": {"vectors_A": [[0.0, 3.7785, 3.7785], [3.7785, 0.0, 3.7785], [3.7785, 3.7785, 0.0]], "fractional_sites": [["Sc", 0.0, 0.0, 0.0], ["Sc", 0.25, 0.25, 0.25], ["Al", 0.625, 0.625, 0.625], ["Al", 0.125, 0.625, 0.625], ["Al", 0.625, 0.125, 0.625], ["Al", 0.625, 0.625, 0.125]]}, "by_method": {"r²SCAN": {"rho_lambda_1e-16_ohm_m2": 13.8, "ballistic_conductance_1e15_S_m2": {"(001)": 0.529, "(110)": 0.544, "(111)": 0.544, "mean over all planes": 0.543}, "area_of_both_spins_per_A2": 22.1, "mean_speed_1e5_m_s": 4.93, "states_per_eV_and_atom": 0.561}, "PBEsol": {"rho_lambda_1e-16_ohm_m2": 13.8, "ballistic_conductance_1e15_S_m2": {"(001)": 0.528, "(110)": 0.545, "(111)": 0.545, "mean over all planes": 0.543}, "area_of_both_spins_per_A2": 22.1, "mean_speed_1e5_m_s": 4.44, "states_per_eV_and_atom": 0.624}, "RPBE": {"rho_lambda_1e-16_ohm_m2": 14.1, "ballistic_conductance_1e15_S_m2": {"(001)": 0.518, "(110)": 0.533, "(111)": 0.533, "mean over all planes": 0.531}, "area_of_both_spins_per_A2": 21.7, "mean_speed_1e5_m_s": 4.49, "states_per_eV_and_atom": 0.629}, "r²SCAN with spin–orbit coupling": {"rho_lambda_1e-16_ohm_m2": 13.9, "ballistic_conductance_1e15_S_m2": {"(001)": 0.527, "(110)": 0.543, "(111)": 0.543, "mean over all planes": 0.541}, "area_of_both_spins_per_A2": 22.1, "mean_speed_1e5_m_s": 4.92, "states_per_eV_and_atom": 0.56}, "LAK": {"rho_lambda_1e-16_ohm_m2": 13.8, "ballistic_conductance_1e15_S_m2": {"(001)": 0.528, "(110)": 0.544, "(111)": 0.544, "mean over all planes": 0.543}, "area_of_both_spins_per_A2": 22.1, "mean_speed_1e5_m_s": 5.18, "states_per_eV_and_atom": 0.53}, "TASK": {"rho_lambda_1e-16_ohm_m2": 14.3, "ballistic_conductance_1e15_S_m2": {"(001)": 0.51, "(110)": 0.527, "(111)": 0.527, "mean over all planes": 0.526}, "area_of_both_spins_per_A2": 21.4, "mean_speed_1e5_m_s": 5.33, "states_per_eV_and_atom": 0.502}, "HSE06": {"rho_lambda_1e-16_ohm_m2": 14.0, "ballistic_conductance_1e15_S_m2": {"(001)": 0.519, "(110)": 0.537, "(111)": 0.535, "mean over all planes": 0.535}, "area_of_both_spins_per_A2": 21.8, "mean_speed_1e5_m_s": 6.01, "states_per_eV_and_atom": 0.441}}, "mean_rho_lambda": {"range_across_methods_as_percent_of_their_mean": 3.1, "over_copper's_in_the_same_functional": {"r²SCAN": 2.1, "PBEsol": 2.12, "RPBE": 2.04, "r²SCAN with spin–orbit coupling": 2.1, "LAK": 2.1, "TASK": 2.17, "HSE06": 2.13}}, "sheets_in_r²SCAN_at_0_K_with_at_least_1_percent_of_the_area": [{"copies": 1, "form": "open", "percent_of_the_area": 48.0, "mean_speed_1e5_m_s": 4.04}, {"copies": 1, "form": "open", "percent_of_the_area": 38.0, "mean_speed_1e5_m_s": 4.95}, {"copies": 3, "form": "closed, around holes", "percent_of_the_area": 12.0, "mean_speed_1e5_m_s": 7.88}, {"copies": 3, "form": "closed, around holes", "percent_of_the_area": 3.0, "mean_speed_1e5_m_s": 7.15}], "percent_of_the_projected_states_within_0.1_eV_of_the_Fermi_level_in_r²SCAN": {"Sc s": 6, "Sc p": 2, "Sc d": 61, "Al s": 3, "Al p": 27, "Al d": 2}, "notes_on_the_results": {"doubts": ["In HSE06 the program warned of a possible lower state, with a gap or unpaired spins, though true metals can get that warning too. A search of the primitive cell found none."]}, "run_times": ["r²SCAN relaxation of the crystal, with a search for lower electronic states, in the DFT code (6 atoms): 40 s on 16 vCPUs (AMD EPYC).", "PBEsol relaxation of the crystal, with a search for lower electronic states, in the DFT code (6 atoms): 20 s on 32 vCPUs (AMD EPYC).", "RPBE relaxation of the crystal, with a search for lower electronic states, in the DFT code (6 atoms): 21 s on 32 vCPUs (AMD EPYC).", "r²SCAN Fermi surface, in the DFT code (6 atoms): 10 s on 16 vCPUs (AMD EPYC).", "PBEsol Fermi surface, in the DFT code (6 atoms): 11 s on 16 vCPUs (AMD EPYC).", "RPBE Fermi surface, in the DFT code (6 atoms): 9 s on 16 vCPUs (AMD EPYC).", "r²SCAN with spin–orbit coupling Fermi surface, in the DFT code (6 atoms): 16 s on 16 vCPUs (AMD EPYC).", "LAK Fermi surface, in the DFT code (6 atoms): 11 s on 16 vCPUs (AMD EPYC).", "TASK Fermi surface, in the DFT code (6 atoms): 7 s on 16 vCPUs (AMD EPYC).", "HSE06 Fermi surface, in the DFT code (6 atoms): 17 s on 16 vCPUs (AMD EPYC).", "HSE06 Fermi surface after a search for lower electronic states, in the DFT code (6 atoms): 64 s on 16 vCPUs (AMD EPYC)."]}